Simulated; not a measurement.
{"series": "Selective deposition: each precursor on a layer of hexyne [3-hexyne] on bare Ru(0001)", "what_changes": "the precursor", "about": "These values are gathered from the members' own records, and the series may have further members that aren't given here. A pair of members is compared in the methods that have both. The methods disagree on it if two put it in opposite orders, each by more than any stated margin, and it's otherwise too close to tell if one is within that margin. Signs are counted likewise. A percentage is null where the mean size is within the margin. Agreement between methods doesn't show that they're right.", "quantities": [{"quantity": "the whole precursor's adsorption energy on the full layer, in eV", "methods_and_checks": ["Plane-wave PAW DFT on slabs in the DFT code. Learned potentials proposed the structures, r²SCAN+rVV10 converged them, and any other method is a single point on those. Energies have no zero-point terms. Each member has the fastest of its searched reactions, by transition-state theory at 250 °C and 10 Pa, so the sort can change along the series. A product can fall back until its by-product leaves, or until a further step uses it up, which is assumed to take a second. An H atom that splits off an arriving molecule on a metal is assumed not to return. The layer is one packing in a small periodic cell, on an ideal slab, and a missing molecule repeats in every cell. A real layer has a range of gaps, and boundaries and dirt, and can spread aside to make room. A co-reactant can also change it, as by hydrolysing a silane's remaining ligands. So these numbers don't say whether a real film grows. No barrier in a layer has been checked against a measurement. Forty cases on layers were searched again, from another seed and with twice the effort. In r²SCAN+rVV10, 76 bound states moved by 0.06 eV on average (5% of the binding), and three were lower by 0.2 to 0.9 eV. 126 reactions' tops moved by 0.15 eV (13% of their mean distance from the gas's level): 12 were lower by 0.2 to 1.3 eV, and 14 higher by 0.2 to 1.0. So the fastest rate at 250 °C moved over a hundredfold on 17 of 75 faces. Both searches share their potentials and their rules for sites, and can miss the same path. These are calculated steps on ideal slabs, and no forecast of whether or where a film grows, even where the methods agree. A rule that we built on such steps called 22 of 50 published cases of selective deposition rightly (44%), where always saying “no selectivity” gets 25."], "members": [{"member": "Hf(MeCp)₂Me(OMe) [methoxo(methyl)bis(methylcyclopentadienyl)hafnium]", "r²SCAN+rVV10": -0.73, "rev-vdW-DF2": -0.64, "optB88-vdW": -0.93}, {"member": "Hf(NEtMe)₄ [tetrakis(ethylmethylamido)hafnium]", "r²SCAN+rVV10": -0.85, "rev-vdW-DF2": -0.7, "optB88-vdW": -1.06}, {"member": "Hf(NMe₂)₄ [tetrakis(dimethylamido)hafnium]", "r²SCAN+rVV10": -0.88, "rev-vdW-DF2": -0.74, "optB88-vdW": -1.07}, {"member": "Hf(OtBu)₄ [tetrakis(tert-butoxo)hafnium]", "r²SCAN+rVV10": -1.02, "rev-vdW-DF2": -0.85, "optB88-vdW": -1.3}, {"member": "HfCl₄ [hafnium tetrachloride]", "r²SCAN+rVV10": -0.49, "rev-vdW-DF2": -0.4, "optB88-vdW": -0.58}, {"member": "HfCp(NMe₂)₃ [(cyclopentadienyl)tris(dimethylamido)hafnium]", "r²SCAN+rVV10": -0.86, "rev-vdW-DF2": -0.73, "optB88-vdW": -1.04}, {"member": "HfCp₂Me₂ [bis(cyclopentadienyl)dimethylhafnium]", "r²SCAN+rVV10": -0.68, "rev-vdW-DF2": -0.58, "optB88-vdW": -0.82}, {"member": "HfI₄ [hafnium tetraiodide]", "r²SCAN+rVV10": -0.59, "rev-vdW-DF2": -0.51, "optB88-vdW": -0.73}, {"member": "MoCl₅ [molybdenum pentachloride]", "note": "It's held by a transfer of charge, with no bond, and so this depends on its coverage.", "r²SCAN+rVV10": -1.66, "rev-vdW-DF2": -1.28, "optB88-vdW": -1.54}, {"member": "Ru(EtCp)(dmpd) [(2,4-dimethylpentadienyl)(ethylcyclopentadienyl)ruthenium]", "r²SCAN+rVV10": -0.72, "rev-vdW-DF2": -0.61, "optB88-vdW": -0.88}, {"member": "Ru(EtCp)₂ [bis(ethylcyclopentadienyl)ruthenium]", "r²SCAN+rVV10": -0.77, "rev-vdW-DF2": -0.66, "optB88-vdW": -0.92}, {"member": "Ru(chd)(CO)₃ [tricarbonyl(1,3-cyclohexadiene)ruthenium]", "r²SCAN+rVV10": -0.53, "rev-vdW-DF2": -0.41, "optB88-vdW": -0.6}, {"member": "Ru(dmbd)(CO)₃ [tricarbonyl(2,3-dimethylbutadiene)ruthenium]", "r²SCAN+rVV10": -0.5, "rev-vdW-DF2": -0.37, "optB88-vdW": -0.57}, {"member": "Ru(tmm)(CO)₃ [tricarbonyl(trimethylenemethane)ruthenium]", "r²SCAN+rVV10": -0.45, "rev-vdW-DF2": -0.34, "optB88-vdW": -0.52}, {"member": "RuCp₂ [bis(cyclopentadienyl)ruthenium]", "r²SCAN+rVV10": -0.68, "rev-vdW-DF2": -0.57, "optB88-vdW": -0.79}, {"member": "RuO₄ [ruthenium tetroxide]", "note": "It's held by a transfer of charge, with no bond, and so this depends on its coverage.", "r²SCAN+rVV10": -1.07, "rev-vdW-DF2": -0.9, "optB88-vdW": -1.08}]}, {"quantity": "the energy of the fastest reaction's top on the full layer, from the reactants, in eV"}, {"quantity": "the whole precursor's adsorption energy on the layer with one molecule missing, in eV", "methods_and_checks": ["Plane-wave PAW DFT on slabs in the DFT code. Learned potentials proposed the structures, r²SCAN+rVV10 converged them, and any other method is a single point on those. Energies have no zero-point terms. Each member has the fastest of its searched reactions, by transition-state theory at 250 °C and 10 Pa, so the sort can change along the series. A product can fall back until its by-product leaves, or until a further step uses it up, which is assumed to take a second. An H atom that splits off an arriving molecule on a metal is assumed not to return. The layer is one packing in a small periodic cell, on an ideal slab, and a missing molecule repeats in every cell. A real layer has a range of gaps, and boundaries and dirt, and can spread aside to make room. A co-reactant can also change it, as by hydrolysing a silane's remaining ligands. So these numbers don't say whether a real film grows. No barrier in a layer has been checked against a measurement. Forty cases on layers were searched again, from another seed and with twice the effort. In r²SCAN+rVV10, 76 bound states moved by 0.06 eV on average (5% of the binding), and three were lower by 0.2 to 0.9 eV. 126 reactions' tops moved by 0.15 eV (13% of their mean distance from the gas's level): 12 were lower by 0.2 to 1.3 eV, and 14 higher by 0.2 to 1.0. So the fastest rate at 250 °C moved over a hundredfold on 17 of 75 faces. Both searches share their potentials and their rules for sites, and can miss the same path. These are calculated steps on ideal slabs, and no forecast of whether or where a film grows, even where the methods agree. A rule that we built on such steps called 22 of 50 published cases of selective deposition rightly (44%), where always saying “no selectivity” gets 25."], "members": [{"member": "Hf(MeCp)₂Me(OMe) [methoxo(methyl)bis(methylcyclopentadienyl)hafnium]", "r²SCAN+rVV10": -0.7, "rev-vdW-DF2": -0.51, "optB88-vdW": -0.81}, {"member": "Hf(NEtMe)₄ [tetrakis(ethylmethylamido)hafnium]", "r²SCAN+rVV10": -0.76, "rev-vdW-DF2": -0.62, "optB88-vdW": -0.93}, {"member": "Hf(NMe₂)₄ [tetrakis(dimethylamido)hafnium]", "note": "The full layer's own pose binds less well without the missing molecule.", "r²SCAN+rVV10": -0.7, "rev-vdW-DF2": -0.58, "optB88-vdW": -0.84}, {"member": "Hf(OtBu)₄ [tetrakis(tert-butoxo)hafnium]", "r²SCAN+rVV10": -0.89, "rev-vdW-DF2": -0.74, "optB88-vdW": -1.12}, {"member": "HfCl₄ [hafnium tetrachloride]", "note": "It binds more strongly beyond a barrier to its entry.", "r²SCAN+rVV10": -0.44, "rev-vdW-DF2": -0.36, "optB88-vdW": -0.52}, {"member": "HfCp(NMe₂)₃ [(cyclopentadienyl)tris(dimethylamido)hafnium]", "r²SCAN+rVV10": -0.77, "rev-vdW-DF2": -0.65, "optB88-vdW": -0.93}, {"member": "HfCp₂Me₂ [bis(cyclopentadienyl)dimethylhafnium]", "r²SCAN+rVV10": -0.6, "rev-vdW-DF2": -0.51, "optB88-vdW": -0.73}, {"member": "HfI₄ [hafnium tetraiodide]", "note": "It binds more strongly beyond a barrier to its entry.", "r²SCAN+rVV10": -0.56, "rev-vdW-DF2": -0.47, "optB88-vdW": -0.66}, {"member": "MoCl₅ [molybdenum pentachloride]", "r²SCAN+rVV10": -2.78, "rev-vdW-DF2": -2.14, "optB88-vdW": -2.2}, {"member": "Ru(EtCp)(dmpd) [(2,4-dimethylpentadienyl)(ethylcyclopentadienyl)ruthenium]", "r²SCAN+rVV10": -0.63, "rev-vdW-DF2": -0.54, "optB88-vdW": -0.8}, {"member": "Ru(EtCp)₂ [bis(ethylcyclopentadienyl)ruthenium]", "r²SCAN+rVV10": -0.76, "rev-vdW-DF2": -0.66, "optB88-vdW": -0.93}, {"member": "Ru(chd)(CO)₃ [tricarbonyl(1,3-cyclohexadiene)ruthenium]", "r²SCAN+rVV10": -0.6, "rev-vdW-DF2": -0.49, "optB88-vdW": -0.71}, {"member": "Ru(dmbd)(CO)₃ [tricarbonyl(2,3-dimethylbutadiene)ruthenium]", "r²SCAN+rVV10": -0.55, "rev-vdW-DF2": -0.46, "optB88-vdW": -0.67}, {"member": "Ru(tmm)(CO)₃ [tricarbonyl(trimethylenemethane)ruthenium]", "r²SCAN+rVV10": -0.55, "rev-vdW-DF2": -0.39, "optB88-vdW": -0.61}, {"member": "RuCp₂ [bis(cyclopentadienyl)ruthenium]", "r²SCAN+rVV10": -0.59, "rev-vdW-DF2": -0.46, "optB88-vdW": -0.66}, {"member": "RuO₄ [ruthenium tetroxide]", "r²SCAN+rVV10": -4.02, "rev-vdW-DF2": -3.26, "optB88-vdW": -3.44}]}, {"quantity": "the energy of the fastest reaction's top on the layer with one molecule missing, from the reactants, in eV"}]}